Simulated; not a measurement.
{"title": "Ordered monolayers of R–COOH (R = 11-aminoundecyl) on bare GaN(10-10)", "method": "Plane-wave PAW DFT in VASP 6.6.1, at 0 K with no vibrations. rev-vdW-DF2 relaxed the structures, and r²SCAN+rVV10, optB88-vdW and BEEF-vdW are single points on those. The three vdW-DFs use VASP's recommended PAW datasets at 500 eV, and r²SCAN+rVV10 harder ones at 600 eV. The single points have real-space projectors, a dipole correction and on a metal a finer mesh of k-points than the relaxations. Smearing is Gaussian, of 0.15 eV on a metal and otherwise 0.03, and energies are extrapolated to none. At each density, rigid molecules with extended chains were packed from random starts, the learned potential PET-MAD-S with D3 relaxed and varied the best of those, and DFT relaxed the lowest few. The free molecule is the lowest of up to four conformers, with its chain extended. A second search on the potential began from the lowest arrangements of the heads and their protons that it had found with ethyl tails.", "known_errors": "This kind of calculation missed our marks against measured monolayers, each of which was compared at its measured density, or else at the one with the lowest energy per molecule. For 33 layers the change of work function was off by 0.5 to 0.6 eV (69 to 87%, by the functional), mostly too negative, which is about as poor as guessing one value. Only 8 of those were measured from a clean face, and there rev-vdW-DF2 was off by 0.4 eV (56%). The tilts of 22 were off by 23° (109%), mostly too large. The thicknesses of 13 were off by 18%, and the densities of 18 by 19%, both mostly too small. The energies are unchecked. A second, harder search of 55 random layers found a packing over 0.1 eV lower for 3 of them, by up to 0.3 eV (16%). It moved their changes of work function, which depend strongly on the packing, by about 0.14 eV (12%) on average, and by up to 1.6 eV. Finer k-points moved 16 layers' energies by at most 0.02 eV (0.3% on average). The layer is a perfect crystal with at most three molecules in its cell, on a flat face. So small a cell can space the heads unevenly, which overstates a layer's crowding. A real layer has disordered chains, domains and pinholes, and may rebuild the face, as thiolates do on Cu, Ag and Au by binding adatoms. The search started from the stated form of the head, with acidic protons free to move, so another form may be lower. No barrier to forming the layer, or to its falling apart, was calculated. The energies leave out the entropy that a gas loses on binding, and any solvent, so they don't by themselves say which density forms. ", "face": {"name": "bare GaN(10-10)", "made": "The slab was cut from the bulk crystal, with 4 bilayers and a bare, relaxed back. The lowest 2 are held. It keeps the lattice constants of r²SCAN+rVV10, and was relaxed again in each layer's own cell."}, "molecule": {"formula": "C₁₂H₂₅NO₂", "smiles": "OC(=O)CCCCCCCCCCCN", "R": "11-aminoundecyl"}, "equation": "R–COOH → RCOO* + H*", "notation": "* marks what is on the face, and a negative energy is downhill from the clean face and the gas. The H* is on one of the face's anions. A tilt is from the face's normal, and the thickness runs from the clean face's highest atom to each molecule's highest, both other than H, and is averaged over the cell's molecules. The change of work function is that of the vacuum level over the face, against that under the slab. It leaves out band bending.", "layers": [{"molecules_per_nm²": 4.06, "area_per_molecule_Å²": 24.7, "molecules_in_the_cell": 2, "k_points": "2×3", "energy_of_the_equation_per_molecule_eV": {"rev-vdW-DF2": -3.98, "r²SCAN+rVV10": -4.26, "optB88-vdW": -4.51, "BEEF-vdW": -3.58}, "energy_per_area_in_rev-vdW-DF2_eV_per_nm²": -16.1, "change_of_work_function_eV": {"rev-vdW-DF2": -0.85, "r²SCAN+rVV10": -0.82, "optB88-vdW": -0.83, "BEEF-vdW": -0.71}, "tilt_of_each_tail_degrees": [49, 42], "thickness_Å": 13.6, "gauche_bonds_within_the_cell's_tails": 0, "each_molecule's_bonds_to_the_face_Å": ["O–Ga 1.91", "O–Ga 1.97, O–Ga 1.99"], "packings_relaxed_with_the_potential": 479, "DFT's_other_packings_above_it_eV_per_molecule": [0.02, 0.18]}, {"molecules_per_nm²": 3.04, "area_per_molecule_Å²": 32.9, "molecules_in_the_cell": 1, "k_points": "3×3", "energy_of_the_equation_per_molecule_eV": {"rev-vdW-DF2": -4.3, "r²SCAN+rVV10": -4.62, "optB88-vdW": -4.82, "BEEF-vdW": -3.93}, "energy_per_area_in_rev-vdW-DF2_eV_per_nm²": -13.1, "change_of_work_function_eV": {"rev-vdW-DF2": -1.47, "r²SCAN+rVV10": -1.44, "optB88-vdW": -1.46, "BEEF-vdW": -1.36}, "tilt_of_each_tail_degrees": [57], "thickness_Å": 10.3, "gauche_bonds_within_the_cell's_tails": 0, "each_molecule's_bonds_to_the_face_Å": ["O–Ga 1.98, O–Ga 1.99"], "packings_relaxed_with_the_potential": 235, "DFT's_other_packings_above_it_eV_per_molecule": [0.02, 0.02]}, {"molecules_per_nm²": 2.43, "area_per_molecule_Å²": 41.1, "molecules_in_the_cell": 2, "k_points": "1×3", "energy_of_the_equation_per_molecule_eV": {"rev-vdW-DF2": -4.24, "r²SCAN+rVV10": -4.58, "optB88-vdW": -4.75, "BEEF-vdW": -3.87}, "energy_per_area_in_rev-vdW-DF2_eV_per_nm²": -10.3, "change_of_work_function_eV": {"rev-vdW-DF2": -1.25, "r²SCAN+rVV10": -1.23, "optB88-vdW": -1.24, "BEEF-vdW": -1.16}, "tilt_of_each_tail_degrees": [64, 67], "thickness_Å": 8.5, "gauche_bonds_within_the_cell's_tails": 0, "each_molecule's_bonds_to_the_face_Å": ["O–Ga 1.95, O–Ga 2.04", "O–Ga 1.97, O–Ga 2.00"], "packings_relaxed_with_the_potential": 479, "DFT's_other_packings_above_it_eV_per_molecule": [0.06, 0.07]}], "between_the_densities": {"molecules_per_nm²_with_the_lowest_energy_per_molecule": {"rev-vdW-DF2": 3.04, "r²SCAN+rVV10": 3.04, "optB88-vdW": 3.04, "BEEF-vdW": 3.04}, "one_density_is_within_0.05_eV_of_the_lowest_in_every_method": true, "energy_of_each_added_molecule_eV": {"from 2.43 to 3.04 per nm²": {"rev-vdW-DF2": -4.6, "r²SCAN+rVV10": -4.7, "optB88-vdW": -5.1, "BEEF-vdW": -4.2}, "from 3.04 to 4.06 per nm²": {"rev-vdW-DF2": -3.0, "r²SCAN+rVV10": -3.2, "optB88-vdW": -3.6, "BEEF-vdW": -2.5}}, "note": "An added molecule's energy is a small difference between two layers, which magnifies their errors several times."}, "structure_of_one_layer": {"molecules_per_nm²": 4.06, "cell_Å": [[8.376, 4.547, 0.0], [-2.469, 4.547, 0.0], [0.0, 0.0, 48.0]], "atoms_Å": ["Ga 4.11 2.42 1.25 held", "N 3.26 3.99 1.00 held", "Ga 4.36 5.29 1.80 held", "N 3.43 7.00 1.88 held", "Ga 5.57 3.05 3.78 held", "N 4.65 4.75 3.73 held", "Ga 5.75 6.06 4.62 held", "N 4.81 7.78 4.65 held", "Ga 4.50 8.34 6.52", "N 6.04 5.51 6.51", "Ga -1.23 2.27 7.43", "N -2.17 3.99 7.44", "Ga -2.48 4.55 9.28", "N -0.91 1.72 9.32", "Ga 0.21 3.05 10.15", "N -0.75 4.72 10.17", "Ga 6.90 3.93 1.25 held", "N 6.05 5.51 1.00 held", "Ga -1.23 2.26 1.80 held", "N -2.16 3.97 1.88 held", "Ga -0.01 0.02 3.78 held", "N -0.94 1.72 3.73 held", "Ga 0.16 3.03 4.62 held", "N -0.77 4.75 4.65 held", "Ga -1.08 5.31 6.51", "N 0.45 2.47 6.49", "Ga 1.56 3.80 7.39", "N 0.61 5.50 7.42", "Ga 0.38 6.09 9.29", "N 1.87 3.23 9.21", "Ga 2.87 4.62 10.14", "N 2.00 6.26 10.22", "Ga 1.32 0.90 1.25 held", "N 0.46 2.48 1.00 held", "Ga 1.56 3.78 1.80 held", "N 0.64 5.49 1.88 held", "Ga 2.78 1.54 3.78 held", "N 1.86 3.24 3.73 held", "Ga 2.95 4.55 4.62 held", "N 2.02 6.26 4.65 held", "Ga 1.72 6.83 6.52", "N 3.27 4.00 6.49", "Ga 4.34 5.31 7.45", "N 3.42 7.03 7.45", "Ga 3.04 7.55 9.34", "N 4.64 4.75 9.33", "Ga 5.74 6.07 10.21", "N 4.81 7.76 10.17", "O 8.94 2.97 12.64", "C 8.94 1.75 12.86", "O 8.59 0.85 11.96", "C 9.38 1.15 14.19", "C 8.94 1.95 15.41", "C 9.67 3.27 15.67", "C 9.15 3.94 16.94", "C 9.79 5.28 17.28", "C 9.23 5.87 18.58", "C 9.82 7.22 18.97", "C 9.23 7.75 20.28", "C 9.78 9.11 20.71", "C 9.17 9.58 22.03", "C 9.62 10.96 22.48", "N 8.97 11.30 23.75", "H 10.48 1.07 14.14", "H 9.00 0.11 14.24", "H 7.85 2.15 15.34", "H 9.07 1.31 16.30", "H 10.75 3.08 15.77", "H 9.55 3.93 14.80", "H 8.05 4.08 16.85", "H 9.28 3.25 17.80", "H 10.89 5.16 17.37", "H 9.63 6.00 16.45", "H 9.40 5.15 19.40", "H 8.13 5.97 18.49", "H 10.92 7.13 19.07", "H 9.64 7.95 18.16", "H 8.13 7.83 20.17", "H 9.41 7.02 21.08", "H 10.88 9.05 20.82", "H 9.58 9.86 19.92", "H 9.40 8.85 22.83", "H 8.06 9.59 21.93", "H 10.71 10.97 22.64", "H 9.41 11.69 21.66", "H 9.21 12.25 24.06", "H 7.94 11.26 23.66", "O 2.83 3.85 11.98", "C 2.09 2.91 12.40", "O 0.94 2.57 11.91", "C 2.58 2.07 13.55", "C 3.57 2.74 14.50", "C 3.02 3.97 15.22", "C 3.81 4.31 16.49", "C 3.36 5.59 17.18", "C 4.13 5.91 18.46", "C 3.70 7.21 19.12", "C 4.49 7.54 20.39", "C 4.09 8.86 21.04", "C 4.96 9.23 22.25", "C 4.60 10.58 22.86", "N 5.60 10.99 23.86", "H 3.06 1.19 13.06", "H 1.70 1.68 14.09", "H 3.86 1.98 15.25", "H 4.49 3.00 13.95", "H 3.02 4.83 14.53", "H 1.96 3.79 15.50", "H 3.73 3.46 17.20", "H 4.89 4.39 16.23", "H 3.46 6.45 16.47", "H 2.28 5.53 17.41", "H 5.22 5.96 18.23", "H 4.01 5.07 19.17", "H 3.81 8.05 18.40", "H 2.62 7.17 19.37", "H 4.38 6.72 21.12", "H 5.57 7.58 20.14", "H 4.15 9.67 20.29", "H 3.02 8.81 21.35", "H 6.02 9.25 21.94", "H 4.88 8.44 23.02", "H 4.61 11.35 22.06", "H 3.56 10.55 23.25", "H 5.39 11.92 24.22", "H 5.57 10.36 24.67", "H -0.94 4.98 11.15", "H 4.69 8.07 11.14"]}, "run_times": ["rev-vdW-DF2 relaxation of a molecule in VASP, with the learned potential PET-MAD-S choosing the steps, 4 runs (40 atoms): 413 to 710 s each on 32 vCPUs (AMD EPYC).", "single points of a molecule in VASP, in rev-vdW-DF2, optB88-vdW, BEEF-vdW (40 atoms): 403 s on 32 vCPUs (AMD EPYC).", "single points of a molecule in VASP, in r²SCAN+rVV10 (40 atoms): 437 s on 32 vCPUs (AMD EPYC).", "search over packings with the learned potential PET-MAD-S and D3, 12 runs (70 to 160 atoms): 667 to 1,813 s each on 32 vCPUs (AMD EPYC, Intel Xeon).", "rev-vdW-DF2 relaxation in VASP, with the learned potential PET-MAD-S choosing the steps, 12 runs (72 to 160 atoms): 361 to 1,742 s each on 32 vCPUs (AMD EPYC, Intel Xeon).", "rev-vdW-DF2 relaxation in VASP, with the learned potential PET-MAD-S choosing the steps, 6 runs (32 to 48 atoms): 432 to 820 s each on 16 vCPUs (AMD EPYC, Intel Xeon).", "single points in VASP, in rev-vdW-DF2, optB88-vdW, BEEF-vdW, 4 runs (72 to 160 atoms): 436 to 4,123 s each on 32 vCPUs (AMD EPYC).", "single points in VASP, in r²SCAN+rVV10, 6 runs (32 to 160 atoms): 1,507 to 7,815 s each on 32 vCPUs (AMD EPYC, Intel Xeon).", "single points in VASP, in rev-vdW-DF2, with spin, 3 runs (72 to 160 atoms): 424 to 2,226 s each on 32 vCPUs (AMD EPYC, Intel Xeon).", "single points in VASP, in rev-vdW-DF2, optB88-vdW, BEEF-vdW, 2 runs (32 to 48 atoms): 788 to 1,422 s each on 16 vCPUs (Intel Xeon).", "search over packings with the learned potential PET-MAD-S and D3, 6 runs (43 to 72 atoms): 148 to 521 s each on 16 vCPUs (AMD EPYC, Intel Xeon)."]}